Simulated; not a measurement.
{"property": "wetting of a surface by a metal: the energies of its first pseudomorphic layers", "metal": "Nb", "substrate": "Os(0001)", "series": ["Whole layers on Os(0001), by the metal", "Whole layers of Nb, by the substrate"], "slab": "The slab was cut from the bulk crystal, and its lowest 2 atoms are held. Its cell has 8 atoms.", "method": "Plane-wave PAW DFT, with a dipole correction, a 17×17 k-mesh and 0.15 eV of Gaussian smearing, from which the energies are extrapolated to none. r²SCAN+rVV10 (cutoff 570 eV) chose the structures. PBEsol (420 eV), rev-vdW-DF2 (420 eV) and RPBE (420 eV) relaxed those again wherever they give a value, with no wider search. Each of these has its own lattice constant, with r²SCAN+rVV10's c/a. In the DFT code each final energy had a search for lower electronic states with collinear spins, which doesn't try every magnetic order. There is no spin–orbit, zero-point or thermal term, and no vibrations were calculated. The free atom is in each method's lowest state, which needn't be the real atom's.", "search": "Each layer has one atom in the face's smallest cell. It was relaxed from each deep hollow of the best stack so far. Each method then relaxed the best again from a shifted start with no symmetry, while the other places may be saddles. The buried layer began as the first, with its atom and the substrate's top one swapped. The face's smallest cell allows nothing with a longer period, such as a slightly denser or looser layer, a dislocation, a ripple, or an alloy or antiferromagnetic order within a layer, any of which could lie lower. The clean face is unreconstructed too, which favours wetting where the real one reconstructs.", "definitions": "A layer's energy is the best stack's with it less the best without it, for each atom, over the unstrained bulk metal. If the first is negative, a whole layer is lower than large islands on this bare surface, so the metal wets it in equilibrium. If it's positive, this pseudomorphic layer alone doesn't wet.", "known_errors": "This method missed our own mark against measurements. In r²SCAN+rVV10 the first layer's sign gave the observed growth in 29 of 35 pairs, and wrongly said 'wets' in 1 and 'does not wet' in 5, while guessing that metals alone are wetted gets 29. Most of the latter misses are cobalt's. Real growth needn't be in equilibrium, and no nitride or carbide was among those pairs. On twelve of their own faces, metals' layers, which should be zero, were within 0.04 eV of it (about 1% of their cohesive energies). The smallest cell can hold a layer that isn't stable. Growing a stack layer by layer can miss a lower one. ", "doubts": ["Some of these results are doubtful; see the notes after them."], "layers'_energies_over_the_bulk_metal_eV": {"layer 1": {"r²SCAN+rVV10": -0.12, "PBEsol": -0.12, "rev-vdW-DF2": -0.11, "RPBE": -0.04}, "layer 2": {"r²SCAN+rVV10": 0.25, "PBEsol": 0.23, "rev-vdW-DF2": 0.22, "RPBE": 0.23}, "layer 3": {"r²SCAN+rVV10": 0.35, "PBEsol": 0.33, "rev-vdW-DF2": 0.32, "RPBE": 0.33}}, "agreement_on_the_sign": {"layer 1": "too close to tell, as a value is within 0.04 eV of zero", "layer 2": "all 4 methods agree", "layer 3": "all 4 methods agree"}, "first_layer's_change_of_the_surface_energy_J_per_m2": {"r²SCAN+rVV10": -0.3, "PBEsol": -0.29, "rev-vdW-DF2": -0.26, "RPBE": -0.1}, "first_layer's_binding_against_free_atoms_eV": {"r²SCAN+rVV10": 6.88, "PBEsol": 7.82, "rev-vdW-DF2": 7.45, "RPBE": 6.43}, "first_layer_buried_under_the_substrate's_top_layer_over_lying_on_it_eV": {"r²SCAN+rVV10": 0.23, "PBEsol": 0.22, "rev-vdW-DF2": 0.16, "RPBE": 0.12}, "free_atom's_unpaired_electrons": {"r²SCAN+rVV10": 5.0, "PBEsol": 5.0, "rev-vdW-DF2": 5.0, "RPBE": 5.0}, "bulk_metal_cohesive_energy_eV": {"r²SCAN+rVV10": 6.76, "PBEsol": 7.7, "rev-vdW-DF2": 7.34, "RPBE": 6.39}, "in_r²SCAN+rVV10": {"surface_cell_ang": [[2.731, 0.0], [1.365, 2.365]], "bulk_metal": "bcc, with a = 3.294 Å", "principal_strains_of_the_layers_percent": {"against its own bcc (110)": [1.5, -17.1], "against fcc (111) at the same volume per atom": [-6.9, -6.9]}, "clean_slab": {"work_function_eV": 5.43}, "with 1 layer": {"neighbours_beneath_from_the_first_layer_up": ["3 Os at 2.84 Å, and straight above Os at a depth of 4.50 Å"], "top_layer's_other_places_over_this_one_eV": {"3 Os at 2.85 Å": 0.05}, "bader_charges_from_the_first_layer_up_e": [0.34], "Hirshfeld_moments_from_the_first_layer_up_muB": [0.17], "top_layer's_d_band_centre_within_-10_to_8_eV_of_the_Fermi_level_eV": 0.81, "work_function_eV": 5.19, "atoms_ang": ["Os 0.000 0.000 2.000", "Os 2.731 1.577 4.155", "Os 0.000 0.000 6.296", "Os 2.731 1.576 8.465", "Os 0.000 0.000 10.614", "Os 2.731 1.576 12.772", "Os 0.001 0.000 14.917", "Os 2.731 1.576 17.053", "Nb 4.097 2.364 19.412"]}, "with 2 layers": {"neighbours_beneath_from_the_first_layer_up": ["1 Os at 2.83 Å and 2 Os at 2.89 Å, and straight above Os at a depth of 4.53 Å", "2 Nb at 2.90 Å"], "top_layer's_other_places_over_this_one_eV": {"1 Nb at 3.07 Å and 2 Nb at 3.08 Å": 0.07}, "bader_charges_from_the_first_layer_up_e": [0.41, -0.05], "Hirshfeld_moments_from_the_first_layer_up_muB": [0.0, 0.0], "top_layer's_d_band_centre_within_-10_to_8_eV_of_the_Fermi_level_eV": 0.88, "work_function_eV": 5.2, "atoms_ang": ["Os 0.000 0.000 2.000", "Os 2.731 1.577 4.155", "Os 0.000 0.000 6.298", "Os 2.731 1.577 8.466", "Os 0.001 0.002 10.615", "Os 2.732 1.577 12.776", "Os 0.001 -0.002 14.918", "Os 2.732 1.557 17.053", "Nb 4.099 2.415 19.449", "Nb 6.829 4.706 22.011"]}, "with 3 layers": {"neighbours_beneath_from_the_first_layer_up": ["1 Os at 2.86 Å, 1 Os at 2.88 Å and 1 Os at 2.89 Å, and straight above Os at a depth of 4.54 Å", "1 Nb at 2.96 Å and 1 Nb at 2.97 Å", "1 Nb at 2.90 Å and 1 Nb at 2.92 Å"], "top_layer's_other_places_over_this_one_eV": {"2 Nb at 2.90 Å, and straight above Nb at a depth of 5.18 Å": 0.0}, "bader_charges_from_the_first_layer_up_e": [0.37, 0.01, -0.03], "Hirshfeld_moments_from_the_first_layer_up_muB": [0.0, 0.0, 0.0], "top_layer's_d_band_centre_within_-10_to_8_eV_of_the_Fermi_level_eV": 0.86, "work_function_eV": 5.2, "atoms_ang": ["Os 0.000 0.000 2.000", "Os 2.731 1.577 4.155", "Os 0.001 0.001 6.298", "Os 2.732 1.578 8.466", "Os 0.002 0.002 10.615", "Os 2.733 1.577 12.776", "Os 0.002 0.001 14.918", "Os 2.731 1.572 17.050", "Nb 4.108 2.381 19.454", "Nb 6.850 4.682 22.085", "Nb 7.547 5.881 24.658"]}, "with the buried layer": {"top_atoms_ang": ["Os 2.731 1.576 12.764", "Os 0.000 0.000 14.897", "Nb 2.730 1.577 17.300", "Os 4.096 2.365 19.554"]}}, "notes_on_the_results": {"doubts": ["The program questioned the state or energy of the free atom in PBEsol (fractionally_occupied_shell) and the free atom in rev-vdW-DF2 (fractionally_occupied_shell)."]}, "run_times": ["r²SCAN+rVV10 relaxation of a bulk metal in the DFT code, 2 runs (1 to 2 atoms): 14 to 18 s each on 8 vCPUs (AMD EPYC).", "r²SCAN+rVV10 relaxation of a clean slab (8 atoms): 87 s on 16 vCPUs (AMD EPYC).", "r²SCAN+rVV10 relaxation of whole layers, with the search for lower states, in the DFT code, 12 runs (9 to 11 atoms): 326 to 1,002 s each on 8 vCPUs (AMD EPYC, Intel Xeon).", "r²SCAN+rVV10 relaxation of whole layers from a shifted start, with no symmetry, in the DFT code, 4 runs (9 to 11 atoms): 111 to 273 s each on 8 vCPUs (AMD EPYC).", "PBEsol relaxation of a bulk metal in the DFT code, 2 runs (1 to 2 atoms): 8 to 9 s each on 8 vCPUs (AMD EPYC).", "PBEsol relaxation of a clean slab (8 atoms): 6 s on 16 vCPUs (AMD EPYC).", "PBEsol relaxation of whole layers, with the search for lower states, in the DFT code, 6 runs (9 to 11 atoms): 130 to 178 s each on 8 vCPUs (AMD EPYC, Intel Xeon).", "PBEsol relaxation of whole layers from a shifted start, with no symmetry, in the DFT code, 5 runs (9 to 11 atoms): 56 to 121 s each on 8 vCPUs (AMD EPYC).", "rev-vdW-DF2 relaxation of a bulk metal in the DFT code, 2 runs (1 to 2 atoms): 9 to 17 s each on 8 vCPUs (AMD EPYC).", "rev-vdW-DF2 relaxation of a clean slab (8 atoms): 6 s on 16 vCPUs (AMD EPYC).", "rev-vdW-DF2 relaxation of whole layers, with the search for lower states, in the DFT code, 6 runs (9 to 11 atoms): 135 to 180 s each on 8 vCPUs (AMD EPYC).", "rev-vdW-DF2 relaxation of whole layers from a shifted start, with no symmetry, in the DFT code, 5 runs (9 to 11 atoms): 61 to 134 s each on 8 vCPUs (AMD EPYC).", "RPBE relaxation of a bulk metal in the DFT code, 2 runs (1 to 2 atoms): 8 to 9 s each on 8 vCPUs (AMD EPYC).", "RPBE relaxation of a clean slab (8 atoms): 6 s on 16 vCPUs (AMD EPYC).", "RPBE relaxation of whole layers, with the search for lower states, in the DFT code, 5 runs (9 to 11 atoms): 147 to 220 s each on 8 vCPUs (AMD EPYC).", "RPBE relaxation of whole layers from a shifted start, with no symmetry, in the DFT code, 5 runs (9 to 11 atoms): 55 to 151 s each on 8 vCPUs (AMD EPYC, Intel Xeon).", "r²SCAN+rVV10 single point of a clean slab, with the search for lower states, in the DFT code (8 atoms): 70 s on 16 vCPUs (AMD EPYC).", "r²SCAN+rVV10 states of a free atom in the DFT code (1 atoms): 95 s on 8 vCPUs (AMD EPYC).", "PBEsol single point of a clean slab, with the search for lower states, in the DFT code (8 atoms): 37 s on 16 vCPUs (AMD EPYC).", "PBEsol states of a free atom in the DFT code (1 atoms): 28 s on 8 vCPUs (AMD EPYC).", "rev-vdW-DF2 single point of a clean slab, with the search for lower states, in the DFT code (8 atoms): 38 s on 16 vCPUs (AMD EPYC).", "rev-vdW-DF2 states of a free atom in the DFT code (1 atoms): 267 s on 8 vCPUs (AMD EPYC).", "RPBE single point of a clean slab, with the search for lower states, in the DFT code (8 atoms): 37 s on 16 vCPUs (AMD EPYC).", "RPBE states of a free atom in the DFT code (1 atoms): 17 s on 8 vCPUs (AMD EPYC)."]}